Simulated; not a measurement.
{"material": "amorphous Al₄₅Ta₃₇Si₁₈ oxide", "family": "silicate, aluminate and oxynitride glasses", "design": {"Al": 45, "Mg": 0, "Sr": 0, "La": 0, "Y": 0, "Sc": 0, "Ta": 37, "Ti": 0, "nitrogen": 0}, "nominal_atomic_percent": {"Al": 15.2, "Ta": 12.5, "Si": 6.08, "O": 66.22}, "method": "One small cell of this glass, which a learned potential quenched from the melt. r²SCAN in the DFT code relaxed the atoms without spin, in a cell whose volume the potential had set, and HSE06 was run on the result. A gap lies between a cell's highest filled and lowest empty levels at Γ, so tail and defect states count. The formation energy is from the elements' crystals and O₂ and N₂ molecules, with no correction. The quench is many orders of magnitude faster than any real melt's, and the glass has no hydrogen or pores, so a deposited film may be denser or lighter. This composition may crystallise or unmix when it is really melted.", "check_against_measurements": "None of these values has been checked against measurements.", "atoms_in_the_cell": {"Al": 12, "O": 53, "Si": 5, "Ta": 10}, "shows_crystalline_order": false, "formation_energy_ev_per_atom": -3.003, "r2scan_gap_ev": 3.789, "hse06_gap_ev": 4.961, "relaxation": {"converged": true, "steps": 8, "energy_change_ev": -0.193, "largest_force_left_ev_per_angstrom": 0.032}, "structure_from_the_learned_potential": {"cubic_cell_side_angstrom": 10.424, "positions_angstrom": {"Al": [[8.185, 1.329, 10.126], [7.343, 3.181, 3.337], [3.737, 2.016, 6.729], [9.807, 1.195, 2.83], [4.477, 9.337, 7.861], [3.923, 9.17, 3.217], [6.061, 4.633, 5.965], [10.14, 8.053, 1.257], [0.198, 7.7, 6.294], [8.963, 3.395, 5.379], [5.676, 6.767, 4.196], [9.351, 3.577, 1.042]], "O": [[3.317, 0.064, 4.111], [1.207, 1.21, 2.991], [2.558, 2.072, 5.437], [6.45, 8.421, 4.484], [6.427, 6.264, 2.729], [1.322, 1.729, 10.184], [7.154, 5.783, 0.176], [0.209, 9.779, 1.496], [7.236, 10.174, 5.973], [6.592, 1.57, 4.107], [1.136, 7.183, 1.731], [10.14, 4.381, 6.158], [3.995, 7.543, 3.895], [3.075, 2.401, 8.267], [9.127, 2.582, 3.778], [1.557, 7.423, 5.245], [6.944, 1.561, 8.658], [0.99, 3.929, 8.488], [8.253, 4.477, 2.129], [1.891, 9.495, 9.851], [0.586, 6.444, 7.594], [3.009, 8.361, 7.744], [4.653, 5.381, 4.994], [3.256, 9.585, 1.616], [8.149, 8.283, 8.123], [6.828, 0.701, 0.682], [0.363, 4.501, 0.998], [10.135, 8.032, 9.875], [2.296, 6.486, 9.975], [8.731, 7.192, 1.766], [3.95, 1.474, 0.673], [9.066, 7.86, 5.609], [6.576, 4.72, 7.715], [8.744, 10.28, 3.331], [8.297, 2.22, 6.488], [5.95, 3.268, 2.259], [1.905, 5.249, 3.36], [4.698, 0.496, 7.045], [5.64, 8.272, 7.215], [3.357, 2.574, 2.955], [7.371, 4.08, 4.867], [0.232, 8.93, 7.637], [9.273, 1.824, 1.254], [2.692, 3.829, 0.122], [6.715, 6.355, 5.729], [5.352, 2.87, 6.379], [2.306, 4.991, 6.329], [8.389, 3.258, 9.948], [5.316, 3.602, 10.147], [4.881, 9.54, 9.583], [3.821, 5.214, 1.751], [5.563, 9.725, 2.574], [9.118, 0.053, 9.354]], "Si": [[2.596, 1.505, 3.93], [7.656, 6.014, 1.764], [9.406, 9.036, 8.762], [0.891, 4.852, 7.146], [2.032, 2.969, 9.33]], "Ta": [[7.024, 10.205, 3.947], [6.659, 1.442, 6.864], [7.293, 8.045, 6.367], [4.288, 3.406, 1.48], [6.835, 4.309, 9.475], [1.659, 7.847, 8.89], [1.737, 0.23, 0.882], [5.118, 0.021, 0.728], [2.756, 6.048, 4.758], [1.903, 5.533, 1.314]]}}, "structure_relaxed_by_dft": {"cubic_cell_side_angstrom": 10.424, "positions_angstrom": {"Al": [[8.19, 1.303, 10.12], [7.333, 3.18, 3.356], [3.739, 2.02, 6.713], [9.819, 1.222, 2.883], [4.485, 9.36, 7.888], [3.9, 9.172, 3.21], [6.047, 4.643, 5.992], [10.145, 8.017, 1.256], [0.204, 7.72, 6.263], [8.929, 3.413, 5.416], [5.67, 6.773, 4.203], [9.334, 3.566, 1.046]], "O": [[3.336, 0.053, 4.149], [1.191, 1.181, 3.043], [2.568, 2.108, 5.411], [6.458, 8.418, 4.484], [6.408, 6.265, 2.723], [1.334, 1.713, 10.178], [7.218, 5.844, 0.165], [0.191, 9.748, 1.488], [7.242, 10.197, 5.922], [6.6, 1.563, 4.057], [1.16, 7.164, 1.73], [10.115, 4.391, 6.183], [3.985, 7.529, 3.859], [3.073, 2.407, 8.25], [9.122, 2.595, 3.824], [1.574, 7.419, 5.228], [6.927, 1.443, 8.676], [1.001, 3.928, 8.483], [8.241, 4.474, 2.13], [1.883, 9.46, 9.844], [0.633, 6.443, 7.568], [3.032, 8.333, 7.808], [4.65, 5.367, 4.981], [3.24, 9.674, 1.62], [8.137, 8.346, 8.102], [6.875, 0.67, 0.719], [0.333, 4.519, 1.021], [10.127, 8.01, 9.871], [2.24, 6.455, 9.965], [8.74, 7.197, 1.818], [4.053, 1.515, 0.589], [9.076, 7.896, 5.611], [6.617, 4.755, 7.73], [8.748, 10.284, 3.32], [8.236, 2.262, 6.525], [5.953, 3.267, 2.263], [1.879, 5.239, 3.363], [4.675, 0.504, 7.042], [5.652, 8.332, 7.208], [3.345, 2.525, 2.9], [7.351, 4.091, 4.872], [0.253, 8.923, 7.638], [9.292, 1.823, 1.287], [2.675, 3.829, 0.129], [6.714, 6.367, 5.729], [5.355, 2.878, 6.406], [2.283, 4.968, 6.271], [8.346, 3.227, 9.961], [5.319, 3.686, 10.129], [4.874, 9.536, 9.612], [3.799, 5.185, 1.777], [5.543, 9.714, 2.573], [9.185, 0.06, 9.376]], "Si": [[2.601, 1.479, 3.93], [7.654, 6.02, 1.783], [9.422, 9.04, 8.755], [0.899, 4.832, 7.133], [2.045, 2.957, 9.324]], "Ta": [[7.024, 10.211, 3.902], [6.643, 1.422, 6.886], [7.285, 8.068, 6.345], [4.301, 3.389, 1.471], [6.85, 4.368, 9.496], [1.635, 7.794, 8.854], [1.702, 0.174, 0.842], [5.143, 0.037, 0.732], [2.757, 6.045, 4.736], [1.898, 5.502, 1.302]]}}, "run_times": ["a learned potential's quench at 7 K/ps in LAMMPS, 4 melts to a run, 4 runs (397 to 402 atoms): 3,960 to 4,560 s each on 4 vCPUs (AMD EPYC).", "a learned potential's quench of 6 small cells in LAMMPS (80 atoms): 295 s on 4 vCPUs (AMD EPYC).", "r²SCAN relaxation, 6 runs (80 atoms): 47 to 100 s each on 16 vCPUs (Intel Xeon).", "r²SCAN single point, 6 runs (80 atoms): 7 to 29 s each on 16 vCPUs (Intel Xeon).", "HSE06 single point, 6 runs (80 atoms): 16 to 50 s each on 16 vCPUs (Intel Xeon)."]}